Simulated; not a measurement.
{"subject": "Segregation of Zn to the Σ5 (001) twist boundary of Rh (fcc)", "series": ["Guests at the Σ5 (001) twist boundary of Rh (fcc), in which the guest changes", "Zn at the grain boundaries of Rh (fcc), in which the boundary changes", "Zn at the Σ5 (001) twist boundary of fcc metals, in which the host changes"], "method": "Plane-wave PAW r²SCAN, at a cutoff of 450 eV, with no spin–orbit coupling, zero-point energy or entropy. The periodic cell has 150 sites and one guest for every 0.72 nm² of the boundary, 8.5 Å from its images. Its size is fixed, and its second boundary, whose atoms are held, is 13.6 Å away. The learned potential PET-MAD proposed forms at the boundary from 35 starts. r²SCAN relaxed 11 of those forms, mostly the likeliest to be lowest. The perfect crystal, in a cell of 108 sites, was searched likewise. The starts had the guest both on sites and in holes, and an atom that it replaces goes to the perfect crystal. The boundary has more symmetry than the whole cell, so some of the forms that were relaxed may be near copies. Only the lowest of any that match is listed. A guest beside a vacancy wasn't tried, and a large one may lie lower there. Relaxations ran to 0.015 eV/Å, looser than the program's default, on 5 k-points with a Gaussian smearing of 0.25 eV. Each energy is a single point on 27 k-points, at a smearing of 0.15 eV, with a search for lower electronic states, extrapolated to no smearing. In those the program solves a few k-points and interpolates to the rest, which isn't its default, and the search's trials take a coarser mesh. The other cells' meshes are about as dense. The other methods are such single points on r²SCAN's lowest structures, scaled to their own volume of Rh: PBEsol (360 eV, lengths × 0.9943) and RPBE (360 eV, lengths × 1.0142). Neighbours are an element's atoms up to 1.25 times as far as its nearest. A segregation energy is a form's energy less that of the guest's lowest form in the perfect crystal, so a negative one means that the boundary binds it. Whether the guest would dissolve or precipitate isn't tested.", "known_errors": "In our tests on 14 cases in metals, twice the area moved the lowest segregation energy by 0.04 eV on average (6% of the mean size, and at most 0.20 eV), and the change in the work of separation by 0.05 eV on average (5% of the mean size, and at most 0.39 eV). Harder searches on other potentials found a form over 0.05 eV lower, in the bulk or at the boundary, in none of 40 random cases, and on the faces in 1 of 40.", "lab_check": "This sort missed its lab check, of segregation energies in metals. Differences between guests' enthalpies in one metal were off by 0.43 eV, or 139% of their measured size. The median of three of our higher-energy boundaries stood for a polycrystal. Ours is the lowest site's energy at 0 K, while a measurement is made hot, and averages over many sites.", "clean_boundary": {"method": "r²SCAN", "crystal": "fcc", "sigma": 5, "disorientation_deg": 36.87, "energy_J_m2": 1.203, "excess_volume_A": 0.25, "work_of_separation_J_m2": 4.09, "roomiest_hole_radius_A": 2.0, "roomiest_hole_radius_in_the_bulk_A": 1.9, "repeat_in_coincidence_cells": 1, "found_by": "A search of 1,241 trials on interatomic potentials, ranked by the learned PET-MAD, varied the grains' slide, the boundary's number of atoms and its repeat, at the crystal's composition. r²SCAN relaxed the lowest candidates, and this is the lowest of those that ended soundly, or the simplest that ties with it. Another form lies within 3% of its energy."}, "in_the_perfect_crystal": [{"form": "in place of Rh", "r²SCAN": {"site_without_the_guest": {"neighbours": "12 Rh at a mean 2.69 Å", "Voronoi_volume_A3": 13.7}, "guest_to_neighbours_A": {"Rh": [2.69, 2.69, 2.69, 2.69, 2.69, 2.69, 2.69, 2.69, 2.69, 2.69, 2.69, 2.69]}, "guest_Voronoi_volume_A3": 13.7, "largest_move_of_the_host_A": 0.01, "guest_Bader_charge_e": 0.52}}], "at_the_boundary": [{"form": "in place of Rh, 1.1 Å from the plane", "r²SCAN": {"site_without_the_guest": {"neighbours": "10 Rh at a mean 2.66 Å", "Voronoi_volume_A3": 14.5}, "guest_to_neighbours_A": {"Rh": [2.46, 2.62, 2.63, 2.65, 2.66, 2.66, 2.67, 2.7, 2.72, 2.76]}, "guest_Voronoi_volume_A3": 14.6, "largest_move_of_the_host_A": 0.04, "guest_Bader_charge_e": 0.47, "segregation_energy_eV": -0.21}}, {"form": "in place of Rh, 0.9 Å from the plane (the roomiest site)", "r²SCAN": {"site_without_the_guest": {"neighbours": "12 Rh at a mean 2.77 Å", "Voronoi_volume_A3": 15.3}, "guest_to_neighbours_A": {"Rh": [2.74, 2.74, 2.75, 2.75, 2.76, 2.76, 2.77, 2.77, 2.79, 2.79, 2.8, 2.8]}, "guest_Voronoi_volume_A3": 15.4, "largest_move_of_the_host_A": 0.03, "guest_Bader_charge_e": 0.5, "segregation_energy_eV": -0.21}}, {"form": "in place of Rh, 3.0 Å from the plane (the tightest site)", "r²SCAN": {"site_without_the_guest": {"neighbours": "12 Rh at a mean 2.67 Å", "Voronoi_volume_A3": 13.5}, "guest_to_neighbours_A": {"Rh": [2.63, 2.63, 2.63, 2.64, 2.66, 2.66, 2.66, 2.67, 2.7, 2.7, 2.7, 2.7]}, "guest_Voronoi_volume_A3": 13.4, "largest_move_of_the_host_A": 0.03, "guest_Bader_charge_e": 0.51, "segregation_energy_eV": -0.08}}], "lowest_form": {"segregation_energy_eV": {"r²SCAN": -0.21, "PBEsol": -0.26, "RPBE": -0.21}, "agreement": "The methods agree on the sign. In r²SCAN, PBEsol and RPBE the boundary binds the guest. They span 0.05 eV, or 19% of the largest."}, "cohesion": {"method": "The cell is parted at the weakest cut that was found for the clean boundary (others may be as weak) by 13 Å of vacuum, with a dipole correction, and relaxed. The change in the work of separation is the guest's energy on the faces less that in its lowest form at the boundary (Rice and Wang's measure), so a positive one strengthens it and a negative one embrittles it. This is ideal brittle parting, with no plasticity, and it matters only as far as the guest gathers there. r²SCAN relaxed 3 of the potential's forms on the faces.", "lab_check": "This sort passed its lab check, of the sign of a guest's effect on cohesion in metals. Most of those measurements are loose, and the size of the change is unchecked.", "with_the_guest_in_its_lowest_form_on_or_just_under_either_face": {"form": "in place of Rh, in the outermost plane of a face", "r²SCAN": {"site_without_the_guest": {"neighbours": "8 Rh at a mean 2.66 Å"}, "guest_to_neighbours_A": {"Rh": [2.69, 2.69, 2.69, 2.69, 2.7, 2.7, 2.7, 2.7]}, "largest_move_of_the_host_A": 0.03, "guest_Bader_charge_e": 0.37, "change_in_work_function_eV": -0.07, "segregation_energy_eV": -0.6}, "change_in_work_of_separation_eV_per_guest": {"r²SCAN": -0.38, "PBEsol": -0.43, "RPBE": -0.37}, "at_this_coverage": {"r²SCAN": {"J_m2": -0.08, "percent_of_the_clean_work": -2.1}}, "agreement": "The methods agree on the sign. In r²SCAN, PBEsol and RPBE it lowers the work of separation of the boundary. They span 0.06 eV, or 14% of the largest."}, "with_the_guest_left_where_that_cut_finds_it": "the same form"}, "structure": {"about": "The lowest form at the boundary, relaxed in r²SCAN, in Å, from the guest outwards. The boundary is normal to z.", "cell": [[6.009, 6.009, 0.0], [-6.009, 6.009, 0.0], [-1.795, 2.99, 29.013]], "atoms": "Zn 0.00 0.00 0.00; Rh -0.67 0.71 -2.26; Rh 1.77 0.63 1.83; Rh 0.55 -1.77 1.87; Rh 2.36 -1.21 0.00; Rh -1.86 -0.55 1.83; Rh -1.24 -2.36 0.02; Rh -0.66 1.83 1.83; Rh 1.11 2.46 0.00; Rh 0.54 -1.73 -2.02; Rh -2.46 1.23 -0.22; Rh 1.78 1.85 -2.29; Rh 1.12 -3.55 0.01; Rh -0.05 0.04 3.74; Rh 3.54 1.23 -0.23; Rh 2.97 -0.51 -2.28; Rh -3.03 -0.52 -2.27; Rh -1.23 3.65 0.03; Rh -3.67 -1.18 0.01; Rh -1.87 -2.96 -2.29; Rh 1.15 0.05 -4.09; Rh -1.89 3.06 -2.27; Rh -1.23 -1.13 -4.09; Rh 4.15 -0.56 1.83; Rh 2.36 -1.16 3.74; Rh -1.26 -2.36 3.74; Rh 2.95 3.02 1.82; Rh -0.67 -4.17 1.83; Rh 1.15 2.43 3.74; Rh -2.45 1.24 3.74; Rh -4.24 0.64 1.83; Rh -3.05 3.02 1.83; Rh 0.56 4.24 1.87; Rh 0.55 4.27 -2.05; Rh -0.05 2.48 -4.09; Rh -2.46 1.27 -4.13; Rh 1.77 -4.17 -2.28; Rh 2.34 -2.33 -4.10; Rh 1.16 -3.58 3.74; Rh 3.56 1.24 3.75; Rh -3.66 -1.17 3.75; Rh -1.27 3.65 3.74; Rh -0.04 -3.53 -4.10; Rh 3.55 1.27 -4.14; Rh -0.67 -5.32 -2.27; Rh 0.55 -1.76 5.64; Rh 1.75 0.63 5.64; Rh -1.85 -0.56 5.64; Rh -0.65 1.85 5.64; Rh -3.66 -2.33 -4.10; Rh 5.98 0.02 0.02; Rh -0.64 0.66 -6.01; Rh 0.55 -1.74 -6.01; Rh -4.86 0.05 -4.09; Rh 4.77 -1.14 -4.10; Rh 1.74 1.87 -6.01; Rh 2.95 -0.54 -6.02; Rh -3.06 -0.54 -6.01; Rh -1.85 -2.93 -6.01; Rh -1.85 3.08 -6.01; Rh 4.16 -0.57 5.64; Rh -0.66 -4.16 5.64; Rh 2.95 3.04 5.64; Rh 0.56 4.25 5.64; Rh -4.26 0.64 5.64; Rh -3.06 3.05 5.64; Rh -0.05 6.06 3.75; Rh 0.55 4.27 -6.01; Rh 1.75 -4.14 -6.01; Rh -0.05 0.05 7.54; Rh 2.36 -1.17 7.54; Rh 1.16 0.07 -7.91; Rh -1.25 -2.36 7.54; Rh 1.15 2.44 7.54; Rh -2.46 1.24 7.54; Rh -0.64 -5.35 -6.01; Rh -1.25 -1.14 -7.91; Rh -0.06 2.47 -7.91; Rh -2.45 1.26 -7.91; Rh 1.15 -3.56 7.54; Rh 3.55 1.24 7.54; Rh -3.65 -1.17 7.55; Rh -1.24 3.65 7.54; Rh 2.35 -2.35 -7.91; Rh -0.05 -3.54 -7.91; Rh 3.56 1.26 -7.91; Rh -3.66 -2.35 -7.91; Rh 4.76 -1.14 -7.91; Rh 0.55 -1.75 9.44; Rh 1.76 0.64 9.44; Rh -1.85 -0.56 9.44; Rh -0.66 1.84 9.44; Rh -0.05 6.06 7.54; Rh -0.65 0.65 -9.81; Rh 1.16 -5.94 -7.91; Rh 0.55 -1.74 -9.81; Rh 1.76 1.86 -9.81; Rh 2.95 -0.54 -9.81; Rh -3.06 -0.54 -9.81; Rh -0.66 -4.17 9.44; Rh 2.96 3.05 9.45; Rh 0.55 4.26 9.44; Rh -4.25 0.64 9.44; Rh -3.05 3.05 9.45; Rh -1.86 -2.94 -9.81; Rh 0.55 4.27 -9.81; Rh 1.76 -4.15 -9.81; Rh 4.15 -2.94 -9.81; Rh -1.85 5.45 9.44; Rh -0.65 -5.36 -9.81; Rh -0.06 0.04 11.36; Rh 1.15 2.45 11.32; Rh 2.37 -1.15 11.36; Rh -1.25 -2.34 11.36; Rh -2.45 1.23 11.36; Rh 1.16 0.05 -11.72; Rh -1.27 -1.14 -11.72; Rh -0.05 2.46 -11.69; Rh 3.56 1.23 11.36; Rh -3.64 -1.15 11.36; Rh -1.25 3.66 11.36; Rh -2.46 1.25 -11.73; Rh 2.36 -2.33 -11.72; Rh -0.05 -3.55 -11.69; Rh 3.55 1.25 -11.73; Rh -3.65 -2.33 -11.72; Rh -4.86 2.45 11.32; Rh 4.74 -1.14 -11.72; Rh -0.06 6.05 11.36; Rh 1.16 -5.96 -11.72; Rh 0.57 -1.77 13.17; Rh 1.73 0.66 13.18; Rh -0.63 1.87 13.18; Rh -1.85 -0.55 13.43; Rh -0.63 0.67 -13.54; Rh 0.53 -1.76 -13.54; Rh 1.73 1.88 -13.54; Rh -0.63 -4.14 13.18; Rh 2.94 3.03 13.18; Rh 0.57 4.24 13.17; Rh -3.07 3.03 13.18; Rh -4.28 0.66 13.18; Rh -1.84 -2.97 -13.54; Rh 2.95 -0.55 -13.79; Rh -3.06 -0.55 -13.79; Rh 0.53 4.25 -13.54; Rh 1.73 -4.13 -13.54; Rh 4.17 -2.97 -13.54; Rh -0.63 -5.34 -13.54; Rh -1.85 5.46 13.43"}, "run_times": ["relaxations with the learned potential PET-MAD, which propose the guest's sites, 3 runs (108 to 150 atoms): 60 to 166 s each on 16 vCPUs (AMD EPYC, Intel Xeon).", "r²SCAN relaxation, 16 runs (108 to 150 atoms): 100 to 981 s each on 8 vCPUs (AMD EPYC, Intel Xeon).", "r²SCAN single point, with a search for lower electronic states, in the DFT code, 2 runs (108 to 150 atoms): 33 to 117 s each on one H200.", "r²SCAN single point, with a search for lower electronic states, in the DFT code, 9 runs (108 to 150 atoms): 470 to 2,767 s each on 16 vCPUs (AMD EPYC, Intel Xeon).", "PBEsol stresses of the perfect crystal, for its lattice, in the DFT code (1 atoms): 6 s on 16 vCPUs (AMD EPYC).", "PBEsol single point, with a search for lower electronic states, in the DFT code, 2 runs (108 atoms): 144 to 248 s each on 8 vCPUs (AMD EPYC).", "RPBE stresses of the perfect crystal, for its lattice, in the DFT code (1 atoms): 5 s on 16 vCPUs (AMD EPYC).", "RPBE single point, with a search for lower electronic states, in the DFT code, 2 runs (108 atoms): 247 to 381 s each on 8 vCPUs (AMD EPYC).", "PBEsol single point, with a search for lower electronic states, in the DFT code, 2 runs (150 atoms): 40 to 51 s each on one H100.", "PBEsol single point, with a search for lower electronic states, in the DFT code, 2 runs (150 atoms): 31 to 41 s each on one H200.", "RPBE single point, with a search for lower electronic states, in the DFT code, 2 runs (150 atoms): 32 to 35 s each on one H100.", "RPBE single point, with a search for lower electronic states, in the DFT code, 2 runs (150 atoms): 27 to 40 s each on one H200.", "r²SCAN relaxation (150 atoms): 25 s on one H200.", "r²SCAN relaxation, 4 runs (150 to 151 atoms): 14 to 19 s each on one H100.", "r²SCAN single point, with a search for lower electronic states, in the DFT code (150 atoms): 126 s on one H100."]}